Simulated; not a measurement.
{"film": "amorphous In–Ga–Zn oxide (In:Ga:Zn = 2:3:1)", "defect": "an oxygen vacancy", "series": "Oxygen vacancies in amorphous In–Ga–Zn oxide (In:Ga:Zn = 2:3:1), from site to site", "method": "Plane-wave PAW DFT in our DFT code, at the one k-point (¼, ¼, ¼) and at the film's own fixed lattice. r²SCAN found the structures, with the middle of a smooth cutoff at 330 eV in the searches and then at 540 eV. HSE06, DD-PBE0 and HISS are single points at those structures, at 510 eV. DD-PBE0 has 1/ε∞ = 0.282 of exact exchange, by the film's calculated ε∞, and HISS is a double range-separated hybrid. An even number of electrons was relaxed without spin, and then tested for a lower magnetic state in r²SCAN, but in the hybrids only at saddles with a narrow gap. \"HSE06, relaxed\" is no single point, but has each structure converged again in HSE06. At each charge DFT relaxed starting structures about the site, and for a full shell that stayed there a learned potential proposed more. The lowest form at the site was taken, which needn't be the lowest in the cell. Where hops were searched, it then settled, step by step, into any lower minimum that it reaches with its electrons kept, either over less than 0.2 eV or, if that minimum is no hop away, by a way no higher than its lowest hop. Values are for the settled form unless they say otherwise. A vacancy lies at that O site of the perfect film which is left over when all O are matched to those by the least movement, so it can move while trapped electrons stay on some of the same metals. An ionised one often settles at another site, and its main level then includes that move. Annealing, which wasn't done, would let an ionised one find lower sites and the glass close up further about it, and so raise its levels. A hop moves an O or H by over 1.5 Å to another site, or changes what an H is bonded to. It keeps any trapped electrons at every minimum and saddle on its way, and in r²SCAN has a barrier back of at least 0.15 eV. Its barrier is r²SCAN's highest saddle over the start, with no zero-point energy or correction for images. Where it has several, those within 0.1 eV of that one were tested too, and some lower ones, as where its prefactor is large. Its rate adds the waiting time over any of them that lengthens the wait by a quarter or more in some method. An untested one may still be the slowest. A rate is along that one way, and counts no time in any minimum but the start. A hop's end may fall further. A single hop may be undone, so these aren't the activation energies of diffusion. Climbing-image nudged elastic bands (NEBs) ran towards the likeliest neighbouring minima. A saddle was sought at each hump, and any that converged was relaxed down both sides, until saddles, or NEBs with no hump, joined the two ends, or a few rounds had run. The lowest hops found are given, with each sort of end in turn. Rates are from harmonic transition-state theory with quantum modes and no thermal expansion, times Skodje and Truhlar's tunnelling factor for a parabolic barrier. A prefactor is one saddle's rate divided by exp(−barrier/kT), so it includes the zero-point energy, which the barrier leaves out. Every method's rate has r²SCAN's prefactor, in which any other mode within 15 cm⁻¹ of zero counts as 15. The modes are the whole cell's, at the lower cutoff. Structures and charges are r²SCAN's. In, Ga and Zn count as bonded to O within 2.65, 2.35 and 2.5 Å, and to H within 2.45, 2.2 and 2.25. A bond to O is broken or made if it passes that by 0.15 Å on both sides. Coordinates are in Å from the O, the vacant site, the H or the middle of two H.", "film's_making": "The film is modelled by 8 cubic, periodic and stoichiometric cells of 174 atoms, with no surface and no hydrogen of their own. A learned potential cooled each from a melt, at 10 K/ps from 1,900 to 700 K, at no pressure. r²SCAN relaxed the cells to zero pressure, though a cube keeps a shear stress of about 1 GPa, and aged them: it put a vacancy (neutral, and +2) or a proton at each O, or a hydride beside each metal atom, relaxed, undid that and relaxed again, and kept any form that was over 0.04 eV lower with no O–O or metal–metal bond. A wider search can still find lower ones. A sputtered or ALD film isn't made so, and its structure may differ.", "known_errors": "At 34 sites r²SCAN's search was repeated with twice the effort and another seed. Of their 50 lowest barriers, 37 stayed within 0.05 eV. The rest moved by a median of 24%, and three several-fold, mostly as the defect began in another form. At the full cutoff and with opposite finite differences, 12 hops' r²SCAN prefactors moved by 0.08 of a decade (root mean square; 20%), but the harmonic approximation itself wasn't tested. Converged again in cells eight times as large, in r²SCAN at the lower cutoff, 61 barriers moved by 0.10 eV (root mean square; 12% of their mean), and most where the defect rearranges the film widely. Nine more had saddles whose filled level lay over r²SCAN's conduction edge or within 0.3 eV of it, and at least four of those ionised. Even with their electrons kept at the defect, the nine fell by 25% on average (17% in HSE06 at those structures), and two by over 75%. At the same structures, 31 r²SCAN barriers differed in VASP by 0.05 eV (root mean square; 6%). Against the RPA at the same structures, 36 barriers of defects with H were on average 12% lower in r²SCAN, and 7 to 8% in HSE06 and DD-PBE0, while HISS's scattered by 12%. For 24 of bare vacancies, the root mean square difference was 5% in HSE06 and DD-PBE0, 10% in r²SCAN and 14% in HISS. ", "lab_check": "We found no measured barrier or rate that is known to be this defect's, so these values are unchecked. Models of films' anneals and transistors' drift that were built on like calculations have missed their tests against measurements.", "cell": {"atoms": "In24 Ga36 Zn12 O102", "side_Å": 13.04, "film's_density_g/cm³": 5.81}, "site": "cell 4, site 168 (In2Ga), an O that was chosen at random, apart from its cell's others", "charges": [{"charge": "+2", "start": {"vacant_O_site_in_the_perfect_film": {"its_metals_(and_how_many_O_each_has)": "Ga at 1.83 Å (4 O), In at 2.01 Å (4 O), In at 2.33 Å (6 O)", "Bader_charge_e": -1.3, "electron's_potential_energy_over_the_mean_at_O_eV": 0.05}}, "search": "11 relaxations at neighbouring places, 21 NEBs and 32 saddles", "hops": [{"hop": "the vacancy moves", "saddles_on_the_way": 1, "film's_change": {"furthest_move": "O by 1.58 Å", "move_over_0.5_Å": "2 O, 1 In and 1 Zn", "bonds_broken": "3 In–O", "bonds_made": "1 Ga–O"}, "saddle": {"its_unstable_mode_moves_most": "O", "moving_O's_metals": "Zn at 2.00 Å (4 O), In at 2.08 Å (4 O), In at 2.11 Å (4 O)", "atoms_within_3.5_Å_of_the_moving_O_xyz": "O 0.00 0.00 0.00; Zn -0.79 -0.89 1.61; In -1.26 -0.07 -1.64; In 2.08 0.36 0.09; Ga 0.31 -2.75 -0.54; O 0.24 -2.58 1.22; O -1.13 -2.28 -1.53; O 0.54 -0.34 2.93; O -0.16 0.64 -3.17; O 2.43 1.35 -1.76; In -1.21 2.93 0.97; O -2.19 2.41 -0.97; O 0.27 2.50 2.36", "imaginary_wavenumber_cm⁻¹": 69}, "end": {"metals_about_the_emptied_site": "In2Zn"}, "end_over_the_start_eV": {"r²SCAN": 0.03, "HSE06": -0.09, "DD-PBE0": -0.11, "HISS": -0.17}, "barrier_eV": {"r²SCAN": 0.2, "HSE06": 0.14, "DD-PBE0": 0.13, "HISS": 0.1, "HSE06, relaxed": 0.21}, "barrier's_range_across_methods": {"eV": 0.11, "percent_of_their_mean": 71}, "zero-point_change_eV": 0.01, "rates": {"100 °C": {"prefactor_THz": 1.4, "log10_of_the_rate_per_second": {"r²SCAN": 9.4, "HSE06": 10.3, "DD-PBE0": 10.4, "HISS": 10.8, "HSE06, relaxed": 9.3}, "range_in_decades": 1.5}, "250 °C": {"prefactor_THz": 1.5, "log10_of_the_rate_per_second": {"r²SCAN": 10.2, "HSE06": 10.8, "DD-PBE0": 10.9, "HISS": 11.2, "HSE06, relaxed": 10.2}, "range_in_decades": 1.1}, "400 °C": {"prefactor_THz": 1.5, "log10_of_the_rate_per_second": {"r²SCAN": 10.7, "HSE06": 11.1, "DD-PBE0": 11.2, "HSE06, relaxed": 10.6}, "range_in_decades": 0.6}}, "notes": ["At the end, relaxing in HSE06 led to another structure, with a move of 1.2 Å, so that has no value.", "No rate is given where the highest saddle counted, with its zero-point energy, is under 2kT, or where it would pass kT/h, as the theory then fails."]}, {"hop": "the vacancy moves", "saddles_on_the_way": 1, "film's_change": {"furthest_move": "O by 1.93 Å", "move_over_0.5_Å": "2 O and 1 Ga", "bonds_broken": "2 In–O and 1 Zn–O", "bonds_made": "1 In–O and 1 Ga–O"}, "saddle": {"its_unstable_mode_moves_most": "O", "moving_O's_metals": "Ga at 1.81 Å (3 O), In at 2.06 Å (4 O), In at 2.46 Å (5 O)", "atoms_within_3.5_Å_of_the_moving_O_xyz": "O 0.00 0.00 0.00; Ga -0.11 -1.53 -0.97; In 1.78 0.97 0.39; In -1.93 1.17 -0.98; Zn -1.56 0.19 2.07; O -1.84 -1.67 -1.17; O -1.98 1.63 1.02; O -0.79 1.36 -2.67; O 1.24 -2.61 -1.22; O 1.89 2.10 -1.39; O 0.02 0.42 3.14; Ga 1.04 1.36 -2.89", "imaginary_wavenumber_cm⁻¹": 38}, "end": {"metals_about_the_emptied_site": "InGa2Zn"}, "end_over_the_start_eV": {"r²SCAN": 0.13, "HSE06": 0.01, "DD-PBE0": -0.06, "HISS": -0.23, "HSE06, relaxed": 0.05}, "barrier_eV": {"r²SCAN": 0.31, "HSE06": 0.14, "DD-PBE0": 0.08, "HISS": -0.1, "HSE06, relaxed": 0.19}, "barrier's_range_across_methods": {"eV": 0.42, "percent_of_their_mean": 336}, "zero-point_change_eV": 0.06, "rates": {"100 °C": {"prefactor_THz": 1.4, "log10_of_the_rate_per_second": {"r²SCAN": 7.9, "HSE06": 10.3, "DD-PBE0": 11.1, "HSE06, relaxed": 9.6}, "range_in_decades": 3.2}, "250 °C": {"prefactor_THz": 2.1, "log10_of_the_rate_per_second": {"r²SCAN": 9.3, "HSE06": 11.0, "HSE06, relaxed": 10.5}, "range_in_decades": 1.7}, "400 °C": {"prefactor_THz": 2.5, "log10_of_the_rate_per_second": {"r²SCAN": 10.0, "HSE06": 11.4, "HSE06, relaxed": 11.0}, "range_in_decades": 1.3}}, "notes": ["No rate is given where the highest saddle counted, with its zero-point energy, is under 2kT, or where it would pass kT/h, as the theory then fails."]}, {"hop": "the vacancy moves", "saddles_on_the_way": 1, "film's_change": {"furthest_move": "O by 1.89 Å", "move_over_0.5_Å": "2 O and 3 Zn", "bonds_broken": "2 In–O and 4 Zn–O", "bonds_made": "1 In–O, 2 Ga–O and 3 Zn–O"}, "saddle": {"its_unstable_mode_moves_most": "O", "moving_O's_metals": "Ga at 1.89 Å (4 O), In at 2.07 Å (4 O), Zn at 2.31 Å (4 O)", "atoms_within_3.5_Å_of_the_moving_O_xyz": "O 0.00 0.00 0.00; Ga 1.76 0.50 -0.49; In -1.45 0.54 1.38; Zn -1.00 0.45 -2.03; Ga 0.41 -2.06 1.41; O 2.41 -1.08 -1.16; O 2.52 1.25 1.04; O -1.32 -2.41 1.44; O 0.07 -0.72 -3.08; O 0.78 -1.06 2.89; O 2.00 1.69 -1.88; O -0.05 3.33 0.14; O -2.88 0.62 -1.65; O -3.27 -0.34 1.09", "imaginary_wavenumber_cm⁻¹": 122}, "end": {"metals_about_the_emptied_site": "InGaZn"}, "end_over_the_start_eV": {"r²SCAN": -0.42, "HSE06": -0.46, "DD-PBE0": -0.49, "HISS": -0.56, "HSE06, relaxed": -0.4}, "barrier_eV": {"r²SCAN": 0.31, "HSE06": 0.17, "DD-PBE0": 0.13, "HISS": 0.04, "HSE06, relaxed": 0.23}, "barrier's_range_across_methods": {"eV": 0.28, "percent_of_their_mean": 157}, "zero-point_change_eV": 0.02, "rates": {"100 °C": {"prefactor_THz": 25.0, "log10_of_the_rate_per_second": {"r²SCAN": 9.2, "HSE06": 11.1, "DD-PBE0": 11.7, "HSE06, relaxed": 10.4}, "range_in_decades": 2.5}, "250 °C": {"prefactor_THz": 31.0, "log10_of_the_rate_per_second": {"r²SCAN": 10.5, "HSE06": 11.9, "DD-PBE0": 12.3, "HSE06, relaxed": 11.3}, "range_in_decades": 1.8}, "400 °C": {"prefactor_THz": 34.0, "log10_of_the_rate_per_second": {"r²SCAN": 11.2, "HSE06": 12.3, "DD-PBE0": 12.6, "HSE06, relaxed": 11.8}, "range_in_decades": 1.4}}, "notes": ["No rate is given where the highest saddle counted, with its zero-point energy, is under 2kT, or where it would pass kT/h, as the theory then fails."]}], "notes": ["The search also has a saddle that r²SCAN converged from a structure to which HSE06 had carried a higher one."]}, {"charge": "0", "start": {"vacant_O_site_in_the_perfect_film": {"its_metals_(and_how_many_O_each_has)": "Ga at 1.83 Å (4 O), In at 2.01 Å (4 O), In at 2.33 Å (6 O)", "Bader_charge_e": -1.3, "electron's_potential_energy_over_the_mean_at_O_eV": 0.05}, "trapped_electrons": {"of_the_highest_filled_level": "In with 3 O has 17% (and gains 0.59 e), Ga with 3 O has 15% (and gains 0.56 e)", "closest_of_those_metals": "In–Ga at 2.71 Å, against 3.47 in the perfect film"}}, "search": "12 relaxations at neighbouring places, 9 NEBs and 11 saddles", "ionising": "It can give electrons to the conduction band. In r²SCAN the lowest such way found has its top 1.80 eV over the start. That is only an upper bound, and has no rate, since the band lies well over its true edge at this k-point.", "hops": [{"hop": "the vacancy moves", "saddles_on_the_way": 1, "film's_change": {"furthest_move": "O by 1.93 Å", "move_over_0.5_Å": "1 O and 1 Zn", "bonds_broken": "1 In–O and 1 Zn–O", "bonds_made": "1 In–O and 1 Ga–O"}, "saddle": {"its_unstable_mode_moves_most": "O", "moving_O's_metals": "Zn at 1.96 Å (4 O), In at 2.13 Å (5 O), In at 2.24 Å (4 O), Ga at 2.24 Å (4 O)", "atoms_within_3.5_Å_of_the_moving_O_xyz": "O 0.00 0.00 0.00; Zn -0.89 -0.67 1.61; In -1.34 0.23 -1.64; In 2.21 0.36 0.01; Ga 0.50 -2.10 -0.60; O -1.06 -2.04 -1.57; O -0.02 -2.63 1.18; O 0.48 -0.28 2.94; In -0.99 2.81 1.08; O -0.15 0.78 -3.21; O 2.49 1.46 -1.81; O -2.16 2.39 -1.22", "imaginary_wavenumber_cm⁻¹": 254}, "end": {"trapped_electrons": {"of_the_highest_filled_level": "Zn with 3 O has 19% (and gains 0.49 e), In with 4 O has 18% (and gains 0.59 e)", "closest_of_those_metals": "Zn–In at 2.74 Å, against 3.54 in the perfect film"}, "metals_about_the_emptied_site": "In2Zn"}, "end_over_the_start_eV": {"r²SCAN": 0.58, "HSE06": 0.62, "DD-PBE0": 0.64, "HISS": 0.72, "HSE06, relaxed": 0.62}, "barrier_eV": {"r²SCAN": 1.47, "HSE06": 1.74, "DD-PBE0": 1.88, "HISS": 2.2, "HSE06, relaxed": 1.74}, "barrier's_range_across_methods": {"eV": 0.72, "percent_of_their_mean": 40}, "zero-point_change_eV": -0.06, "rates": {"100 °C": {"prefactor_THz": 240.0, "log10_of_the_rate_per_second": {"HSE06": -9.1, "DD-PBE0": -11.0, "HISS": -15.3, "HSE06, relaxed": -9.1}, "range_in_decades": 6.2}, "250 °C": {"prefactor_THz": 200.0, "log10_of_the_rate_per_second": {"HSE06": -2.5, "DD-PBE0": -3.8, "HISS": -6.9, "HSE06, relaxed": -2.4}, "range_in_decades": 4.4}, "400 °C": {"prefactor_THz": 180.0, "log10_of_the_rate_per_second": {"HSE06": 1.2, "DD-PBE0": 0.2, "HISS": -2.2, "HSE06, relaxed": 1.3}, "range_in_decades": 3.4}}, "notes": ["At the saddle, in r²SCAN, the highest filled level lies over the conduction edge or within 0.3 eV of it, so in a larger cell the band may take its electrons.", "At the saddle, in HISS, two electrons are unpaired, though the structure was found without spin."]}]}], "note_on_the_runs": "A run of rough relaxations has up to four, with the time of all and the steps of the longest.", "run_times": ["rough r²SCAN relaxations of a search, in our DFT code, 6 runs (173 atoms): 379 to 551 s each on 4 vCPUs (AMD EPYC).", "rough r²SCAN bands, with their saddles and descents, in our DFT code, 26 runs (173 atoms): 348 to 4,389 s each on 8 vCPUs (AMD EPYC, Intel Xeon).", "rough r²SCAN bands, with their saddles and descents, in our DFT code, 4 runs (173 atoms): 1,061 to 3,054 s each on 4 vCPUs (AMD EPYC, Intel Xeon).", "r²SCAN saddle search and single point, in our DFT code, 6 runs (173 atoms): 253 to 703 s each on 8 vCPUs (AMD EPYC, Intel Xeon).", "HSE06 saddle search and single point, in our DFT code, 5 runs (173 atoms): 29 to 63 s each on one H100.", "a rough r²SCAN saddle and its descents, in our DFT code (173 atoms): 583 s on 4 vCPUs (AMD EPYC).", "single points in HSE06, DD-PBE0, HISS, with the search for lower states, in our DFT code, 8 runs (173 atoms): 39 to 288 s each on one H100.", "r²SCAN relaxation and single point, in our DFT code, 4 runs (173 atoms): 243 to 1,002 s each on 8 vCPUs (Intel Xeon).", "HSE06 relaxation and single point, in our DFT code, 4 runs (173 atoms): 24 to 39 s each on one H100.", "the whole cell's rough r²SCAN force constants, by finite differences, in our DFT code, 6 runs (173 atoms): 181 to 272 s each on one H100."]}